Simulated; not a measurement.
{"formula": "CoAlCr4S8", "space_group": "F-43m", "property": "effective masses", "method": {"name": "r²SCAN without spin–orbit coupling or phonons, as the bare bands' conductivity masses, averaged over each edge's carriers at 300 K", "program": "The DFT code and BoltzTraP2 26.3.1", "known_error": "We have no test on magnets or on bands as narrow as its holes', whose masses depend strongly on the functional, and whose real carriers often hop as small polarons."}, "notes": ["The distance to the next band is the least at one k-point, among the states within 0.1 eV of the edge.", "The masses are averaged over magnetic domains.", "The moments are held in their order, which a real crystal may have lost at 300 K. Another order, even of nearly the same energy, can halve or double a heavy mass.", "The remaining notes are on the crystal's structure and ground state.", "r²SCAN's large moments can open a gap in a chalcogenide or pnictide of Fe, Co or Ni that is really a metal, as FeSe is, though a real gap may also be over twice as wide.", "r²SCAN can choose the wrong magnetic order, or give one to a crystal that really has none."], "caution": "Some of these results are doubtful; see the notes after them.", "values": {"electron_mass_mₑ": 2.1, "electron_density_of_states_mass_mₑ": 6.5, "effective_density_of_conduction_states_at_300_K_per_cm3": 4.2e+20, "distance_to_the_next_conduction_band_of_its_spin_eV": 0.0, "hole_mass_mₑ": 5.3, "hole_density_of_states_mass_mₑ": 6.4, "effective_density_of_valence_states_at_300_K_per_cm3": 4.1e+20, "distance_to_the_next_valence_band_of_its_spin_eV": 0.43}, "structure": {"cell": {"a": 9.939}, "sites": [["Co", "4a", 0, 0, 0], ["Al", "4c", 0.25, 0.25, 0.25], ["Cr", "16e", 0.6282, 0.6282, 0.6282], ["S", "16e", 0.382, 0.382, 0.382], ["S", "16e", 0.8673, 0.8673, 0.8673]], "relaxed_in": "r²SCAN", "starting_structure": "a guess, made by putting other elements into another crystal's structure, and relaxing or resizing it with learned potentials"}, "ground_state": {"method": "r²SCAN", "program": "dft", "energy_above_hull_meV_per_atom": 0, "magnetic_order": "antiferromagnetic"}, "notes_on_the_results": {"notes": ["The gap of these bands, 0.70 eV, is well under HSE06's, 1.28, but HSE06 can overstate the gaps of such compounds, so either may be the nearer.", "The magnetic cell is twice as large as the crystal's primitive cell. That folds the bands, so the next band can be the same one, brought from another wavevector.", "The remaining notes are on the crystal's structure and ground state.", "In its magnetic order, a distortion strains the crystal by up to 0.5% and shifts atoms by up to 0.06 Å, which is averaged out in the structure that is given."]}, "run_times": {"this_property": ["r²SCAN single point with band energies, 6 runs (28 atoms, 108 k-points, spin-polarised): from 16 s (bands at 1 k-point) to 4.4 min (bands at 320 k-points) on 16 vCPUs (AMD EPYC), summing to 13 min.", "BoltzTraP2, band interpolation and Boltzmann transport (28 atoms, 14 bands, 360 irreducible k-points): 7 s on 4 vCPUs (AMD EPYC).", "Together these used 3.5 vCPU-hours."]}}